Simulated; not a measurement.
{"formula": "Ca2Tc3O8", "space_group": "C2/m", "property": "magnetic ground state among collinear orders", "method": {"name": "r²SCAN", "program": "dft", "known_error": "On insulators without a U in our tests, it told rightly whether a magnet has a net moment or is an antiferromagnet in 124 of 135, missed measured ordered moments by 0.4 μB on average, and gave an order to 9 of 22 that really have none. Its competing phases and elements may have used any of our builds. Put on one zero, their energies agreed within 0.13 meV per atom in nine of ten, but about one magnetic run in fifty ended in another state."}, "notes": ["The moments are spins alone, and a site's is that within a sphere whose radius is about 0.4 of its atom's shortest bond. That holds only a third to three quarters of a 4d or 5d ion's spin.", "A label such as Tc1 counts that element's sites, in the structure's order."], "caution": "Some of these results are doubtful; see the notes after them.", "structure": {"cell": {"a": 11.542, "b": 5.802, "c": 5.261, "beta": 111.24}, "sites": [["Ca", "4i", 0.2658, 0, 0.8247], ["Tc", "2a", 0, 0, 0], ["Tc", "4h", 0, 0.285, 0.5], ["O", "4i", 0.0935, 0, 0.4107], ["O", "4i", 0.3788, 0, 0.5481], ["O", "8j", 0.1048, 0.2332, 0.8948]], "relaxed_in": "r²SCAN", "starting_structure": "a guess, made by putting other elements into another crystal's structure, and relaxing or resizing it with learned potentials"}, "values": {"magnetic_order": "antiferromagnetic", "kind_of_order_is_decided_in_this_method": true, "net_moment_μB_per_formula_unit": 0.0, "site_moments_μB": {"Tc1": [1.71, -1.71], "Tc2": [1.18, -1.18]}, "list_of_orders_from_another_structure_or_filling": [{"order": "the ground state's order (spins opposed in all of the Tc2–Tc2 pairs at 2.49 Å, all of the Tc1–Tc2 pairs at 3.11 Å and half at 5.55 Å)", "energy_meV_per_magnetic_atom": -160}, {"order": "spins opposed in all of the Tc2–Tc2 pairs at 2.49 Å, none of the Tc1–Tc2 pairs at 3.11 Å and half at 5.55 Å", "energy_meV_per_magnetic_atom": -118}, {"order": "spins opposed in none of the Tc2–Tc2 pairs at 2.49 Å, all of the Tc1–Tc2 pairs at 3.11 Å and all at 5.55 Å", "energy_meV_per_magnetic_atom": -39}, {"order": "parallel spins", "energy_meV_per_magnetic_atom": 0}]}, "ground_state": {"method": "r²SCAN", "program": "dft", "energy_above_hull_meV_per_atom": 29}, "notes_on_the_results": {"notes": ["By their coarse meshes of k-points, the list's energies can be several meV off.", "The runs in the list of orders had another structure, spin state or filling of the orbitals than the ground state, so their energies don't measure the coupling of its spins.", "Spins are opposed in all of the Tc2–Tc2 pairs at 2.49 Å and in all of the Tc1–Tc2 pairs at 3.11 Å. The spins form alternating (110) layers, 1.5 to 2.2 Å apart.", "This is the lowest state found from 16 collinear starts. The list's distances and energies, per Tc, are from rougher runs with fewer k-points, on one structure close to the final one. With the two compared states relaxed and with the full k-points, this state lies 143 meV per Tc below parallel spins. The list leaves out further states, from −39 up.", "Parallel spins gain 77 meV per Tc when they are relaxed from the opposed order's symmetrised structure, with the net moment held at 9 μB in the primitive cell, instead of the 3.0 that they had reached freely. That shifts atoms by up to 0.20 Å, and the gain includes any tilts or other moves that come with it. The comparison of the orders is with that state.", "Without a U, the gap in r²SCAN of a compound with moments on an open d shell can be several times too narrow."]}}